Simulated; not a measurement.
{"material": "amorphous Si₄₄Al₃₃La₂₃ oxide", "family": "silicate, aluminate and oxynitride glasses", "design": {"Al": 33, "Mg": 0, "Sr": 0, "La": 23, "Y": 0, "Sc": 0, "Ta": 0, "Ti": 0, "nitrogen": 0}, "nominal_atomic_percent": {"Si": 16.18, "Al": 12.13, "La": 8.46, "O": 63.23}, "method": "One small cell of this glass, which a learned potential quenched from the melt. r²SCAN in the DFT code relaxed the atoms without spin, in a cell whose volume the potential had set, and HSE06 was run on the result. A gap lies between a cell's highest filled and lowest empty levels at Γ, so tail and defect states count. The formation energy is from the elements' crystals and O₂ and N₂ molecules, with no correction. The quench is many orders of magnitude faster than any real melt's, and the glass has no hydrogen or pores, so a deposited film may be denser or lighter. This composition may crystallise or unmix when it is really melted.", "check_against_measurements": "None of these values has been checked against measurements.", "atoms_in_the_cell": {"Al": 10, "La": 6, "O": 50, "Si": 13}, "shows_crystalline_order": false, "formation_energy_ev_per_atom": -3.163, "r2scan_gap_ev": 4.294, "hse06_gap_ev": 5.398, "relaxation": {"converged": true, "steps": 7, "energy_change_ev": -0.112, "largest_force_left_ev_per_angstrom": 0.036}, "structure_from_the_learned_potential": {"cubic_cell_side_angstrom": 10.355, "positions_angstrom": {"Al": [[1.548, 4.658, 1.911], [6.449, 2.24, 9.005], [7.059, 6.052, 2.429], [1.475, 0.296, 2.85], [4.101, 0.256, 7.614], [4.049, 0.166, 4.833], [6.84, 1.594, 5.977], [4.402, 4.269, 7.619], [5.449, 9.604, 9.653], [3.068, 2.827, 3.766]], "La": [[0.887, 10.172, 7.531], [4.691, 7.539, 6.428], [9.879, 2.156, 0.394], [0.034, 7.07, 4.612], [3.508, 1.924, 0.34], [8.943, 3.906, 6.894]], "O": [[7.365, 0.348, 2.16], [6.606, 8.024, 2.253], [4.638, 3.202, 4.279], [8.878, 8.86, 0.918], [1.675, 7.639, 0.608], [7.287, 5.553, 0.779], [9.669, 0.198, 9.42], [5.21, 4.999, 6.183], [4.871, 9.356, 3.784], [2.673, 0.649, 8.637], [1.998, 6.967, 6.042], [3.165, 9.819, 6.192], [7.79, 6.034, 8.59], [7.117, 9.4, 9.613], [3.186, 3.042, 7.271], [7.44, 2.064, 7.581], [8.695, 8.919, 3.556], [9.195, 6.416, 6.475], [3.466, 5.779, 7.88], [9.034, 4.006, 9.544], [9.519, 3.934, 4.703], [8.013, 2.938, 2.468], [1.929, 3.344, 4.957], [1.63, 6.214, 2.799], [10.155, 9.327, 5.582], [1.685, 8.873, 2.96], [7.437, 1.979, 0.124], [10.351, 3.861, 2.154], [5.24, 0.92, 9.027], [5.379, 2.13, 1.696], [5.346, 3.592, 8.905], [1.172, 6.862, 8.563], [5.219, 0.826, 6.089], [4.839, 9.586, 0.961], [8.064, 0.648, 5.174], [9.089, 8.322, 8.385], [1.596, 5.028, 0.191], [6.063, 5.406, 3.71], [6.941, 3.26, 5.314], [2.764, 3.473, 2.175], [1.118, 4.662, 7.095], [3.883, 7.498, 2.199], [8.661, 5.662, 3.062], [10.259, 0.676, 3.537], [0.575, 2.171, 7.015], [4.614, 8.947, 8.267], [9.707, 6.398, 0.067], [6.901, 7.747, 6.775], [1.511, 1.058, 1.267], [2.907, 1.016, 3.742]], "Si": [[8.69, 9.284, 9.667], [8.426, 5.456, 9.996], [8.212, 7.208, 7.509], [4.984, 8.696, 2.309], [1.748, 3.197, 6.537], [7.896, 9.178, 2.159], [2.245, 7.598, 2.13], [1.938, 6.065, 7.371], [9.078, 4.05, 3.179], [9.277, 10.2, 4.52], [0.944, 6.445, 10.116], [6.944, 1.896, 1.696], [5.725, 4.237, 4.803]]}}, "structure_relaxed_by_dft": {"cubic_cell_side_angstrom": 10.355, "positions_angstrom": {"Al": [[1.539, 4.649, 1.954], [6.463, 2.237, 8.994], [7.049, 6.012, 2.424], [1.518, 0.308, 2.791], [4.101, 0.273, 7.603], [4.063, 0.181, 4.825], [6.875, 1.602, 5.963], [4.424, 4.292, 7.615], [5.429, 9.621, 9.648], [3.091, 2.83, 3.759]], "La": [[0.914, 10.194, 7.552], [4.686, 7.556, 6.452], [9.846, 2.108, 0.504], [0.035, 7.112, 4.639], [3.517, 2.038, 0.251], [8.961, 3.894, 6.906]], "O": [[7.33, 0.342, 2.172], [6.593, 8.007, 2.248], [4.649, 3.177, 4.334], [8.861, 8.863, 0.919], [1.674, 7.605, 0.601], [7.263, 5.529, 0.771], [9.648, 0.195, 9.424], [5.229, 5.027, 6.183], [4.859, 9.347, 3.769], [2.682, 0.677, 8.632], [1.963, 7.022, 6.084], [3.173, 9.855, 6.188], [7.821, 5.965, 8.579], [7.095, 9.4, 9.597], [3.21, 3.068, 7.266], [7.464, 2.047, 7.58], [8.678, 8.934, 3.553], [9.169, 6.44, 6.458], [3.467, 5.796, 7.866], [9.027, 3.956, 9.585], [9.521, 3.909, 4.716], [7.984, 2.929, 2.487], [1.95, 3.349, 4.944], [1.611, 6.227, 2.809], [10.219, 9.379, 5.502], [1.711, 8.881, 2.925], [7.4, 1.967, 0.146], [10.341, 3.848, 2.19], [5.222, 0.939, 9.029], [5.335, 2.108, 1.732], [5.363, 3.598, 8.9], [1.143, 6.8, 8.585], [5.255, 0.83, 6.067], [4.826, 9.56, 0.956], [8.128, 0.711, 5.134], [9.081, 8.285, 8.421], [1.59, 4.988, 0.224], [6.034, 5.38, 3.686], [6.958, 3.289, 5.337], [2.783, 3.498, 2.187], [1.133, 4.668, 7.072], [3.881, 7.478, 2.196], [8.641, 5.649, 3.078], [10.261, 0.682, 3.409], [0.612, 2.174, 6.997], [4.581, 8.966, 8.268], [9.696, 6.348, 0.102], [6.883, 7.753, 6.837], [1.565, 1.081, 1.211], [2.922, 1.023, 3.727]], "Si": [[8.666, 9.288, 9.662], [8.423, 5.406, 10.01], [8.198, 7.186, 7.534], [4.975, 8.683, 2.301], [1.777, 3.211, 6.524], [7.876, 9.176, 2.159], [2.242, 7.586, 2.121], [1.932, 6.068, 7.377], [9.067, 4.044, 3.205], [9.314, 10.239, 4.46], [0.93, 6.399, 10.137], [6.894, 1.895, 1.703], [5.727, 4.237, 4.818]]}}, "run_times": ["a learned potential's quench at 7 K/ps in LAMMPS, 4 melts to a run, 4 runs (397 to 400 atoms): 3,395 to 3,761 s each on 4 vCPUs (AMD EPYC).", "a learned potential's quench of 6 small cells in LAMMPS (79 atoms): 208 s on 4 vCPUs (AMD EPYC).", "r²SCAN relaxation, 6 runs (76 to 79 atoms): 26 to 82 s each on 16 vCPUs (AMD EPYC, Intel Xeon).", "r²SCAN single point, 6 runs (76 to 79 atoms): 7 to 16 s each on 16 vCPUs (AMD EPYC, Intel Xeon).", "HSE06 single point, 6 runs (76 to 79 atoms): 17 to 31 s each on 16 vCPUs (AMD EPYC, Intel Xeon)."]}